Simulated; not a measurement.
{"formula": "Fr3Ca2I2Br5", "space_group": "I4/mmm", "property": "Bader charges", "method": {"name": "r²SCAN+rVV10, with Bader's analysis of the density", "program": "our DFT code", "known_error": "In our tests on over 100 crystals, our DFT code's and VASP's mean charges of an element differed by 0.01 e in the median, and by about 0.3 e at most, in perchlorates, where our DFT code's match a calculation with all the electrons."}, "notes": ["A Bader charge is not an oxidation state: in a salt it's usually smaller, and in an alloy it also counts how the atoms share the space.", "Our own script averages the atoms' charges, and gives any maximum of the density on a bond between two like atoms of a non-metal or metalloid to those atoms.", "The values leave out spin–orbit coupling.", "The remaining notes are on the crystal's structure and ground state.", "Nearly all the compounds of Fr from which the hull is built are copies of like elements' compounds, so a missing competing phase is likelier than usual.", "The gap of a halide in r²SCAN+rVV10 is typically 25 to 35% too narrow, by our tests.", "With spin–orbit coupling a gap in r²SCAN+rVV10 is usually too narrow, so it needn't be nearer the real one than the gap without."], "values": {"mean_charges_e": {"Fr": 0.85, "Ca": 1.55, "I": -0.8, "Br": -0.81}, "mean_basin_volumes_Å3": {"Fr": 45.0, "Ca": 13.5, "I": 59.8, "Br": 40.3}}, "structure": {"cell": {"a": 5.685, "c": 30.47}, "sites": [["Fr", "2a", 0, 0, 0], ["Fr", "4e", 0, 0, 0.1769], ["Ca", "4e", 0, 0, 0.4061], ["I", "4e", 0, 0, 0.3043], ["Br", "2b", 0, 0, 0.5], ["Br", "8g", 0, 0.5, 0.0908]], "relaxed_in": "r²SCAN+rVV10", "starting_structure": "a guess, made by putting other elements into another crystal's structure, with its cell estimated from like compounds, by learned potentials and a fit to DFT's volumes"}, "ground_state": {"method": "r²SCAN+rVV10", "program": "our DFT code", "energy_above_hull_meV_per_atom": 0, "magnetic_order": "none"}, "run_times": {"this_property": ["Our DFT code, r²SCAN+rVV10 single point with Bader charges (12 atoms, 100 k-points): 93 s on 4 vCPUs (Intel Xeon)."]}}